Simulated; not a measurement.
{"property": "nucleation of a metal on a surface: a small cluster, flat against heaped", "metal": "Au", "atoms": 3, "substrate": "bare TiN(111), ending in Ti", "series": ["Au clusters on bare TiN(111), ending in Ti, by the number of atoms", "Clusters of 3 atoms on bare TiN(111), ending in Ti, by the metal", "Clusters of 3 Au atoms, by the substrate"], "slab": "The slab was cut from the bulk crystal, with 7 atomic layers, of which 4 are Ti. The lowest 3 are held at the bulk's places. A held layer of O covers its back. Its cell has 96 atoms. This slab's lowest state is magnetic in r²SCAN+rVV10, and more weakly so in RPBE, which wasn't checked against a measurement.", "method": "Plane-wave PAW DFT, with a dipole correction, a 3×3 k-mesh and 0.15 eV of Gaussian smearing, from which the energies are extrapolated to none. PBEsol (cutoff 510 eV) chose the structures. r²SCAN+rVV10 (570 eV) and RPBE (510 eV) relaxed those again wherever they give a value, with no wider search. All are on r²SCAN+rVV10's lattice. In the DFT code each final energy had a search for lower electronic states with collinear spins, which doesn't try every magnetic order. There is no spin–orbit, zero-point or thermal term, and no vibrations were calculated. The free atom is in each method's lowest state, which needn't be the real atom's.", "search": "The learned potentials PET-MAD-S v1.6.0 and PET-OMat-S v1.0.0 (with D3) and a third one relaxed 370 random, grown and altered starts, and any that split or came within 4.3 Å of its periodic image was dropped. PBEsol at 450 eV on a 2×2 k-mesh shifted off Γ began to relax 16 of their low structures, and went on with 8, of which 4 had the full settings. A potential also chose some of the relaxations' steps, but every structure here ends on DFT's own forces (at most 0.06 eV/Å, or 0.08 in the other relaxed methods).", "definitions": "A cluster is heaped if an atom sits on top of others, or stands over 1.2 Å above one and clearly further from the slab, so an upright one counts. Any other is called flat, and can be tilted, puckered or even three-dimensional. Either may be a saddle. One under which a bond of the slab has parted counts apart, as reacted. Reactions, alloying and defects weren't searched for. But for their difference, the energies are of the lower of flat and heaped, and a positive binding is a gain.", "known_errors": "This method missed our own marks against measurements. In r²SCAN+rVV10, dimers' binding on metals had a median error of 47% (0.09 eV; always guessing the measured median gives 34%), too strong in 6 of 14, with the right sign in 10 of 11 changes over 0.1 eV. Lone atoms' binding, nearly all on metals, had a median error of 26% (0.53 eV; always guessing the measured median gives 15%), too strong in 21 of 26, with the right sign in 48 of 62 changes over 0.1 eV. Whether the flat cluster of six is the lower gave the observed wetting in 50 of 59 pairs, and wrongly said 'wets' in 9 and 'does not wet' in 0, while guessing that metals alone are wetted gets 50. No nitride, silica or passivated face was among these. A search of twice the effort from another seed, on 25 random pairs of this sort, ended over 0.1 eV lower for 8 of 129 structures and as much higher for 1 (by at most 1.2 eV, or 11% of that one's binding against free atoms). It found 6 forms that the first hadn't, and missed 3. With a denser mesh (and a metal one layer thicker) or a wider sheet, the binding per atom of 12 clusters of four against free atoms moved by at most 0.09 eV (2%). Heaped less flat moved by at most 0.11 eV (10% of its mean size), but for one case whose new search missed the lowest heap, by 2.0 eV.", "doubts": ["Some of these results are doubtful; see the notes after them."], "energies_eV": {"heaped less flat, for the whole cluster (positive if flat is lower)": {"PBEsol": 1.88, "r²SCAN+rVV10": 1.89, "RPBE": 1.46}, "binding per atom, against lone adatoms": {"PBEsol": 0.07, "r²SCAN+rVV10": 0.09, "RPBE": -0.03}, "binding of the last atom, against a lone adatom": {"PBEsol": 0.13, "r²SCAN+rVV10": 0.16, "RPBE": -0.08}, "energy per atom over the bulk metal": {"PBEsol": -0.86, "r²SCAN+rVV10": -0.81, "RPBE": -1.1}, "binding per atom, against free atoms": {"PBEsol": 4.6, "r²SCAN+rVV10": 4.63, "RPBE": 3.55}}, "agreement_on_the_sign": {"heaped less flat, for the whole cluster (positive if flat is lower)": "all 3 methods agree", "binding per atom, against lone adatoms": "too close to tell, as a value is within 0.04 eV of zero"}, "structures_in_PBEsol": {"surface_cell_ang": [[10.35, 0.0], [-5.17, 8.96]], "flat": {"shape": "planar", "raised_atoms": 0, "distances_between_neighbours_ang": [2.97, 2.97, 2.97], "each_atom's_nearest_in_the_slab_ang": ["Ti 2.66, Ti 2.66, Ti 2.67", "Ti 2.66, Ti 2.66, Ti 2.67", "Ti 2.66, Ti 2.66, Ti 2.67"], "heights_over_the_clean_slab's_highest_atom_but_H_ang": [2.02, 2.02, 2.02], "largest_move_of_a_slab_atom_but_H_ang": 0.02, "bader_charge_e": -2.35, "atoms'_Hirshfeld_moments_muB": [0.0, 0.0, 0.0], "moment_of_the_cell_muB": 3.7, "work_function_eV": 4.32, "binding_within_the_cluster_lifted_off_and_frozen_eV": 3.34, "binding_of_that_frozen_cluster_to_the_slab_eV": 10.45, "distance_to_its_periodic_image_ang": 7.9, "atoms_from_its_middle_ang": ["Au 0.86 1.49 0.00", "Au 0.86 -1.49 0.00", "Au -1.71 0.00 0.00"], "nearest_slab_atoms_ang": ["Ti -0.87 -1.51 -2.02", "Ti 1.75 0.00 -2.02", "Ti -0.87 1.51 -2.02", "Ti 1.73 -3.00 -2.02", "Ti -3.47 0.00 -2.02", "Ti 1.73 3.00 -2.02"]}, "heaped": {"shape": "planar", "raised_atoms": 1, "distances_between_neighbours_ang": [2.64, 2.64, 2.97], "each_atom's_nearest_in_the_slab_ang": ["Ti 4.25", "Ti 2.66, Ti 2.66, Ti 2.67", "Ti 2.66, Ti 2.66, Ti 2.67"], "heights_over_the_clean_slab's_highest_atom_but_H_ang": [4.21, 2.04, 2.04], "largest_move_of_a_slab_atom_but_H_ang": 0.02, "bader_charge_e": -1.83, "atoms'_Hirshfeld_moments_muB": [0.0, 0.1, 0.1], "moment_of_the_cell_muB": 4.3, "work_function_eV": 4.83, "binding_within_the_cluster_lifted_off_and_frozen_eV": 4.07, "binding_of_that_frozen_cluster_to_the_slab_eV": 7.84, "distance_to_its_periodic_image_ang": 7.9, "atoms_from_its_middle_ang": ["Au 0.16 0.00 1.45", "Au -0.08 -1.48 -0.72", "Au -0.08 1.48 -0.72"], "nearest_slab_atoms_ang": ["Ti -1.79 -1.50 -2.76", "Ti -1.79 1.50 -2.76", "Ti 0.80 0.00 -2.75", "Ti 0.78 -2.98 -2.76", "Ti 0.78 2.98 -2.76"]}}, "lone_adatom": {"binding_against_the_free_atom_eV": {"PBEsol": 4.52, "r²SCAN+rVV10": 4.54, "RPBE": 3.59}, "in_PBEsol": {"each_atom's_nearest_in_the_slab_ang": ["Ti 2.64, Ti 2.64, Ti 2.64"], "heights_over_the_clean_slab's_highest_atom_but_H_ang": [1.99], "largest_move_of_a_slab_atom_but_H_ang": 0.02, "bader_charge_e": -0.86, "atoms'_Hirshfeld_moments_muB": [0.1], "moment_of_the_cell_muB": 5.7, "work_function_eV": 4.45}}, "free_atom's_unpaired_electrons": {"PBEsol": 1.0, "r²SCAN+rVV10": 1.0, "RPBE": 1.0}, "bulk_metal_cohesive_energy_eV": {"PBEsol": 3.73, "r²SCAN+rVV10": 3.82, "RPBE": 2.46}, "clean_slab_in_PBEsol": {"work_function_eV": 4.6}, "other_runs": "Those of the lone adatom, the clean slab and the other references are in this pair's record of two atoms, and each smaller cluster's in its own.", "notes_on_the_results": {"doubts": ["The program questioned the state or energy of the lone adatom in PBEsol (unconfirmed_state), the lone adatom in RPBE (unconfirmed_state), the flat cluster of 2 in PBEsol (unconfirmed_state), the flat cluster of 2 in r²SCAN+rVV10 (unconfirmed_state), the flat cluster of 2 in RPBE (unconfirmed_state), the heaped cluster of 2 in PBEsol (unconfirmed_state), the heaped cluster of 2 in r²SCAN+rVV10 (unconfirmed_state), the flat cluster in r²SCAN+rVV10 (unconfirmed_state), the heaped cluster in PBEsol (unconfirmed_state), the heaped cluster in r²SCAN+rVV10 (unconfirmed_state) and the heaped cluster in RPBE (unconfirmed_state).", "The clean slab is magnetic in PBEsol, r²SCAN+rVV10 and RPBE, which may be an artefact, and the energies there include whatever of that magnetism the metal quenches."]}, "run_times": ["relaxations with a learned potential, and not DFT, 4 runs (99 atoms): 1 to 9 s each on one shared H100.", "search for a cluster's structures on the learned potential PET-MAD-S v1.6.0 (99 atoms): 589 s on 8 vCPUs (AMD EPYC).", "search for a cluster's structures on the learned potential PET-OMat-S v1.0.0 (99 atoms): 348 s on 8 vCPUs (Intel Xeon).", "PBEsol points of a first look at a cluster, in the DFT code, 6 runs (99 atoms): 107 to 173 s each on 16 vCPUs (AMD EPYC).", "PBEsol points of a first look at a cluster (first steps chosen on PET-MAD-S v1.6.0, corrected to them), in the DFT code, 3 runs (99 atoms): 132 to 185 s each on 16 vCPUs (AMD EPYC).", "PBEsol points of a first look at a cluster (first steps chosen on PET-OMat-S v1.0.0, corrected to them), in the DFT code, 7 runs (99 atoms): 136 to 246 s each on 16 vCPUs (AMD EPYC).", "PBEsol points that relax a cluster, in the DFT code, 4 runs (99 atoms): 60 to 93 s each on 16 vCPUs (AMD EPYC, Intel Xeon).", "PBEsol points that relax a cluster, with the search for lower states (first steps chosen on PET-MAD-S v1.6.0, corrected to them), in the DFT code (99 atoms): 567 s on 32 vCPUs (AMD EPYC).", "PBEsol points that relax a cluster, with the search for lower states (first steps chosen on PET-OMat-S v1.0.0, corrected to them), in the DFT code (99 atoms): 415 s on 32 vCPUs (AMD EPYC).", "PBEsol points that relax a cluster, with the search for lower states, in the DFT code, 2 runs (99 atoms): 641 to 1,065 s each on 32 vCPUs (AMD EPYC, Intel Xeon).", "r²SCAN+rVV10 points that relax a cluster, with the search for lower states (first steps chosen on PET-MAD-S v1.6.0, corrected to them), in the DFT code (99 atoms): 1,431 s on 32 vCPUs (AMD EPYC).", "RPBE points that relax a cluster, with the search for lower states (first steps chosen on PET-MAD-S v1.6.0, corrected to them), in the DFT code (99 atoms): 722 s on 32 vCPUs (AMD EPYC).", "PBEsol single points of a cluster lifted off its slab, with the search for lower states, in the DFT code, 2 runs (3 atoms): 18 to 35 s each on 8 vCPUs (AMD EPYC).", "r²SCAN+rVV10 points that relax a cluster, with the search for lower states, in the DFT code (99 atoms): 1,408 s on 32 vCPUs (AMD EPYC).", "RPBE points that relax a cluster, with the search for lower states, in the DFT code (99 atoms): 838 s on 32 vCPUs (AMD EPYC)."]}